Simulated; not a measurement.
{"material": "P6/mmm ScB₂(0001) on P6₃mc CdSe(10-10)", "family": "metals on semiconductors and insulators", "design": {"substrate": "CdSe", "film": "ScB2", "fit": 1}, "method": "One abrupt interface between two stoichiometric slabs in vacuum, at 0 K, with the film strained to the substrate. Indices are on the axes of each space group's standard setting. Each crystal was relaxed beforehand in r²SCAN+rVV10 in VASP. The learned potential PET-MAD ranked its faces and endings, and with D3 chose the arrangement, and but for magnetic metals and some other magnets set the film's thinning and inner displacements and each slab's far face, which DFT holds as they are. r²SCAN+rVV10 in our DFT code (PAW, 480 eV, dipole correction) relaxed up to 6 Å on each side of the interface, and the same atoms of each slab alone, for up to three pairs of endings. The values are those of the pair with the highest work of separation less the cost of its two cuts, which is the potential's less what the bare slabs gain in DFT. Band edges are those of the unstrained bulk crystals in HSE06, plus any spin–orbit shift from r²SCAN in VASP, lined up by the atoms' potentials in each slab's middle, and followed to the interface along any field there.", "check_against_measurements": {"summary": "The barriers were compared with published measurements on 249 pairs, whatever face was measured and with a pair's two barriers related by its measured gap, and were 0.45 eV off for electrons and 0.53 for holes (root mean square), with the largest misses on wide gaps. Their differences between two substrates under one metal beat predicting none, though for electrons only narrowly without the gaps of over 5 eV, but those between two metals on one substrate didn't: they were 0.44 eV off against 0.38, though 70% of those measured at 0.2 eV or more had the right sign. The works were compared with those of 62 pairs, mostly from liquid drops on ceramics or glass and then raised by 28% (the median by which the solid metals' calculated surface energies exceed their liquids' measured surface tensions), and were 0.76 J/m² too high on average, most of all on nitrides, SiC and diamond, and their differences were worse than predicting none (1.04 against 0.54 J/m²). The dipole is unchecked. Where two metals' barriers were calculated to differ by 0.65 eV or more, the measured difference was typically a third of that, so a ranking of metals is the calculation's, and may not hold in real contacts. The 25 electron barriers that were calculated at 0.6 eV or less, with 1.5 eV or more for holes, were 0.5 eV too low on average. About a fifth of the library was added after this comparison: most of its magnets, ordered alloys and semimetals, every crystal of over 24 atoms, and those with Pr, Nd or a noble gas. Eleven electron barriers with those metals, seven of them Cr's, were then 0.77 eV off, or 0.43 without Cr on BN, which was 2.2 eV too low. Three more were stopped unfinished.", "properties": {"electron barrier": {"bar": "missed, with an error in a change of substrate of 0.63 eV, against a bar of 0.40 and 1.31 for predicting no change", "least_change_taken_as_resolved": "0.65 eV"}, "hole barrier": {"bar": "missed, with an error in a change of substrate of 0.80 eV, against a bar of 0.40 and 1.71 for predicting no change", "least_change_taken_as_resolved": "0.8 eV"}}, "failed": {"a barrier's change between two metals on one substrate": "an error of 0.44 eV, against a bar of 0.40 and 0.38 for predicting no change", "work of separation": "an error in a change of 1.04 J/m², against a bar of 0.45 and 0.54 for predicting no change"}}, "known_limit": "Against measurements of liquid metals on crystals with a gap, this method's works of separation did worse than predicting no change. They are those of ideal, clean faces, and can be many times the measured ones, above all on diamond, SiC and nitrides.", "warnings": ["Nothing tests how far the two crystals would react in time, or whether this interface could be grown. Other faces, endings or oxygen contents can give very different values."], "caution": "Some of these results are doubtful; see the notes after them.", "substrate": {"formula": "CdSe", "space_group": "P6_3mc", "lattice_lengths_A": [4.328, 4.328, 7.049], "face": "(10-10)", "cells_in_the_ending": 1, "outer_planes_before_relaxing": "CdSe, CdSe at 1.2 Å", "on_the_relaxed_bare_face": "each element's outermost atom lies at a depth of 0.0 Å for Se and 0.8 Å for Cd", "hse06_gap_eV": 1.46, "r2scan_rvv10_gap_without_spin_orbit_coupling_eV": 1.08, "spin_orbit_coupling_included": true, "bare_ionisation_energy_eV": 6.23, "bare_electron_affinity_eV": 4.77}, "film": {"formula": "ScB2", "space_group": "P6/mmm", "lattice_lengths_A": [3.143, 3.143, 3.53], "face": "(0001)", "cells_in_the_ending": 1, "outer_planes_before_relaxing": "Sc, B₂ at 1.8 Å", "on_the_relaxed_bare_face": "each element's outermost atom lies at a depth of 0.0 Å for Sc and 1.7 Å for B", "note": "The lattice lengths are the unstrained crystal's, and the bare levels the strained film's.", "bare_work_function_eV": 4.07}, "fit": "7 cells of ScB₂(0001) on 2 of CdSe(10-10), with [1-540] along [1-21-3], in 61.0 Å² and 132 atoms; the film is strained by +4.1% and −2.1% in the plane and −0.2% along its normal", "values": {"electron_barrier_eV": -0.37, "hole_barrier_eV": 1.83, "work_of_separation_J_per_m2": 1.82, "shortest_distance_across_A": 2.7, "interface_dipole_eV": -0.33}, "standard_errors": {"electron_barrier_eV": 0.37, "hole_barrier_eV": 0.37, "interface_dipole_eV": 0.37}, "definitions": {"electron_barrier_eV": "The substrate's conduction edge less the Fermi level.", "hole_barrier_eV": "The Fermi level less the substrate's valence edge.", "work_of_separation_J_per_m2": "The energy to part the interface into two relaxed slabs, with the film still strained.", "shortest_distance_across_A": "The shortest distance between an atom of the substrate and one of the film.", "interface_dipole_eV": "How far joining raises the film's levels against the substrate's, from where a common vacuum level puts them.", "standard_errors": "Rough allowances for tied endings, a field in a slab, charge in r²SCAN's bands or a semimetal's gap on the k-mesh. They aren't statistical, and leave out the method's own error."}, "search": ["the learned potential PET-MAD, with D3's dispersion, relaxed 32 placings of 2 pairs of endings, and has a work of separation of 2.15 J/m² for this one", "CdSe ends, before relaxing and in one cell of its face, in CdSe, CdSe at 1.2 Å", "ScB₂ ends, before relaxing and in one cell of its face, in Sc, B₂ at 1.8 Å"], "other_endings": ["in the same DFT with ScB₂ ending in B₂, Sc at 1.8 Å, which ranks 0.47 J/m² behind: electron barrier 0.23 eV, hole barrier 1.23 eV, dipole +0.82 eV and work of separation 1.30 J/m², with a bare work function of 5.82 eV for ScB₂ and B–Se nearest across (its joined cell's furthest atom, of Cd, moved 0.46 Å; less sure, for charge in r²SCAN's own bands)"], "bonding": "shortest distance across 2.70 Å (Sc–Se, the film's atom first); contacts within 1.17 times their covalent radii and 0.7 Å of both atoms' shortest: Sc–Se 9.8 per nm² at 2.70–2.99 Å, Sc–Cd 9.8 per nm² at 2.90–3.36 Å", "structure": {"cell_A": [[4.328, 7.049, 0.0], [-4.328, 7.049, 0.0], [0.0, 0.0, 48.0]], "symbols": "Cd Se Cd Se Cd Se Cd Se Cd Se Cd Se Cd Se Cd Se Cd Se Cd Se Cd Se Cd Se Cd Se Cd Se Cd Se Cd Se Cd Se Cd Se Cd Se Cd Se Cd Se Cd Se Cd Se Cd Se B B Sc B B Sc B B Sc B B Sc B B Sc B B Sc B B Sc B B Sc B B Sc B B Sc B B Sc B B Sc B B Sc B B Sc B B Sc B B Sc B B Sc B B Sc B B Sc B B Sc B B Sc B B Sc B B Sc B B Sc B B Sc B B Sc B B Sc B B Sc", "substrate_atoms": 48, "positions_from_the_learned_potential_A": [[2.17, 6.54, 7.43], [2.16, 4.15, 6.59], [0.0, 3.52, 7.94], [0.0, 0.8, 8.06], [0.0, 14.05, 10.58], [-0.0, 11.4, 10.5], [-2.16, 10.57, 11.77], [-2.16, 7.92, 11.77], [2.16, 7.05, 14.27], [2.16, 4.39, 14.27], [0.0, 3.52, 15.52], [0.0, 0.87, 15.52], [-0.0, 14.1, 18.02], [-0.0, 11.44, 18.02], [-2.16, 10.57, 19.27], [-2.16, 7.92, 19.27], [2.16, 7.05, 21.77], [2.16, 4.39, 21.77], [-0.0, 3.5, 22.95], [0.0, 0.86, 23.13], [-4.2, 6.98, 25.57], [0.22, 11.4, 25.36], [2.4, 4.13, 26.89], [-2.11, 8.03, 27.13], [-2.16, 6.54, 7.43], [-2.16, 4.15, 6.59], [0.0, 10.57, 7.94], [0.0, 7.85, 8.06], [0.0, 7.0, 10.58], [-0.0, 4.35, 10.5], [2.16, 10.57, 11.77], [2.16, 7.92, 11.77], [-2.16, 7.05, 14.27], [-2.16, 4.39, 14.27], [0.0, 10.57, 15.52], [0.0, 7.92, 15.52], [-0.0, 7.05, 18.02], [-0.0, 4.39, 18.02], [2.16, 10.57, 19.27], [2.16, 7.92, 19.27], [-2.16, 7.05, 21.77], [-2.16, 4.39, 21.77], [-0.01, 10.52, 22.88], [-0.01, 7.89, 23.09], [-0.06, 6.94, 25.52], [0.1, 4.33, 25.46], [-2.05, 3.77, 26.96], [2.1, 7.46, 27.15], [3.63, 7.1, 41.41], [1.73, 7.45, 41.4], [2.99, 8.79, 39.8], [3.62, 7.11, 38.0], [1.74, 7.45, 38.0], [2.99, 8.79, 36.25], [3.62, 7.11, 34.49], [1.74, 7.45, 34.49], [2.99, 8.79, 32.75], [3.61, 7.12, 30.95], [1.73, 7.46, 30.96], [2.95, 8.84, 29.29], [-2.56, 5.09, 41.41], [-0.12, 12.49, 41.4], [-3.2, 6.78, 39.8], [-2.57, 5.09, 38.0], [-0.11, 12.49, 38.0], [-3.19, 6.78, 36.25], [-2.57, 5.1, 34.49], [-0.11, 12.49, 34.49], [-3.19, 6.78, 32.75], [-2.56, 5.09, 30.98], [-0.12, 12.49, 30.97], [-3.17, 6.75, 29.29], [-1.32, 11.13, 41.41], [1.11, 4.43, 41.4], [2.37, 5.77, 39.8], [-1.33, 11.14, 38.0], [1.13, 4.43, 38.0], [2.37, 5.77, 36.25], [-1.33, 11.14, 34.49], [1.13, 4.43, 34.49], [2.37, 5.78, 32.75], [-1.34, 11.13, 31.0], [1.13, 4.43, 30.99], [2.37, 5.76, 29.32], [1.15, 9.12, 41.41], [-0.74, 9.47, 41.4], [0.51, 10.8, 39.8], [1.14, 9.12, 38.0], [-0.73, 9.46, 38.0], [0.52, 10.81, 36.25], [1.14, 9.13, 34.49], [-0.73, 9.47, 34.49], [0.51, 10.81, 32.74], [1.13, 9.12, 30.94], [-0.73, 9.45, 30.95], [0.46, 10.83, 29.3], [-1.94, 8.11, 41.41], [0.5, 1.41, 41.4], [-2.58, 9.8, 39.8], [-1.95, 8.12, 38.0], [0.51, 1.41, 38.0], [-2.58, 9.8, 36.25], [-1.95, 8.12, 34.49], [0.51, 1.41, 34.49], [-2.58, 9.8, 32.75], [-1.94, 8.1, 30.96], [0.5, 1.4, 30.95], [-2.57, 9.78, 29.32], [0.53, 6.1, 41.41], [-1.36, 6.45, 41.4], [-0.1, 7.78, 39.8], [0.53, 6.1, 38.0], [-1.35, 6.44, 38.0], [-0.1, 7.79, 36.25], [0.52, 6.1, 34.49], [-1.35, 6.45, 34.49], [-0.1, 7.79, 32.74], [0.53, 6.12, 30.95], [-1.35, 6.45, 30.95], [-0.09, 7.78, 29.21], [-0.08, 3.07, 41.41], [-1.98, 3.43, 41.4], [-0.72, 4.76, 39.8], [-0.09, 3.08, 38.0], [-1.97, 3.42, 38.0], [-0.72, 4.77, 36.25], [-0.09, 3.08, 34.49], [-1.97, 3.43, 34.49], [-0.72, 4.77, 32.74], [-0.09, 3.08, 30.98], [-1.98, 3.43, 31.0], [-0.7, 4.74, 29.34]], "relaxed_positions_A": [[2.17, 6.54, 7.43], [2.16, 4.15, 6.59], [0.0, 3.52, 7.94], [0.0, 0.8, 8.06], [0.0, 14.05, 10.58], [-0.0, 11.4, 10.5], [-2.16, 10.57, 11.77], [-2.16, 7.92, 11.77], [2.16, 7.05, 14.27], [2.16, 4.39, 14.27], [0.0, 3.52, 15.52], [0.0, 0.87, 15.52], [0.0, 14.1, 18.02], [0.0, 11.44, 18.02], [-2.16, 10.57, 19.27], [-2.16, 7.92, 19.27], [2.16, 7.05, 21.77], [2.16, 4.39, 21.77], [-0.01, 3.49, 22.98], [-0.01, 0.84, 23.13], [-4.27, 7.04, 25.67], [0.27, 11.47, 25.31], [2.5, 4.1, 26.9], [-2.09, 8.0, 27.12], [-2.16, 6.54, 7.43], [-2.16, 4.15, 6.59], [0.0, 10.57, 7.94], [0.0, 7.85, 8.06], [0.0, 7.0, 10.58], [-0.0, 4.35, 10.5], [2.16, 10.57, 11.77], [2.16, 7.92, 11.77], [-2.16, 7.05, 14.27], [-2.16, 4.39, 14.27], [0.0, 10.57, 15.52], [0.0, 7.92, 15.52], [0.0, 7.05, 18.02], [0.0, 4.39, 18.02], [2.16, 10.57, 19.27], [2.16, 7.92, 19.27], [-2.16, 7.05, 21.77], [-2.16, 4.39, 21.77], [-0.01, 10.51, 22.91], [-0.01, 7.88, 23.07], [-0.1, 6.93, 25.52], [0.17, 4.32, 25.45], [-2.02, 3.73, 26.93], [2.01, 7.51, 27.15], [3.63, 7.1, 41.41], [1.74, 7.45, 41.41], [2.99, 8.79, 39.81], [3.62, 7.11, 38.0], [1.75, 7.45, 38.0], [2.99, 8.79, 36.26], [3.62, 7.11, 34.5], [1.75, 7.45, 34.5], [3.0, 8.79, 32.75], [3.63, 7.11, 30.97], [1.75, 7.46, 30.97], [2.98, 8.82, 29.3], [-2.55, 5.09, 41.41], [-0.12, 12.49, 41.41], [-3.19, 6.77, 39.81], [-2.56, 5.09, 38.0], [-0.11, 12.48, 38.0], [-3.19, 6.78, 36.26], [-2.56, 5.1, 34.5], [-0.11, 12.49, 34.5], [-3.19, 6.77, 32.74], [-2.56, 5.09, 30.97], [-0.1, 12.49, 30.97], [-3.16, 6.76, 29.27], [-1.32, 11.13, 41.41], [1.12, 4.43, 41.41], [2.37, 5.77, 39.81], [-1.32, 11.13, 38.0], [1.13, 4.43, 38.0], [2.38, 5.77, 36.26], [-1.33, 11.14, 34.5], [1.13, 4.43, 34.5], [2.38, 5.77, 32.76], [-1.33, 11.14, 30.99], [1.14, 4.43, 30.98], [2.38, 5.78, 29.33], [1.16, 9.11, 41.41], [-0.74, 9.47, 41.41], [0.52, 10.8, 39.81], [1.15, 9.12, 38.0], [-0.72, 9.46, 38.0], [0.52, 10.81, 36.26], [1.15, 9.12, 34.5], [-0.72, 9.47, 34.5], [0.52, 10.8, 32.76], [1.15, 9.13, 30.94], [-0.73, 9.46, 30.95], [0.49, 10.83, 29.31], [-1.93, 8.11, 41.41], [0.5, 1.41, 41.41], [-2.57, 9.79, 39.81], [-1.94, 8.11, 38.0], [0.51, 1.41, 38.0], [-2.57, 9.8, 36.26], [-1.95, 8.12, 34.5], [0.51, 1.41, 34.5], [-2.57, 9.79, 32.76], [-1.94, 8.11, 30.97], [0.51, 1.4, 30.97], [-2.57, 9.78, 29.34], [0.54, 6.09, 41.41], [-1.35, 6.44, 41.41], [-0.1, 7.78, 39.81], [0.53, 6.1, 38.0], [-1.34, 6.44, 38.0], [-0.1, 7.78, 36.26], [0.53, 6.1, 34.5], [-1.34, 6.44, 34.5], [-0.1, 7.79, 32.75], [0.54, 6.11, 30.95], [-1.34, 6.45, 30.96], [-0.1, 7.78, 29.25], [-0.08, 3.07, 41.41], [-1.97, 3.42, 41.41], [-0.72, 4.76, 39.81], [-0.09, 3.08, 38.0], [-1.96, 3.42, 38.0], [-0.72, 4.76, 36.26], [-0.09, 3.08, 34.5], [-1.96, 3.42, 34.5], [-0.71, 4.77, 32.75], [-0.09, 3.08, 30.98], [-1.96, 3.43, 30.99], [-0.7, 4.75, 29.33]], "largest_force_eV_per_A": 0.051}, "notes_on_the_results": {"warnings": ["The Fermi level has reached r²SCAN's own conduction band, whose carriers hold it back, so the barriers are less sure. The edges are read just behind the relaxed atoms.", "A negative barrier's size isn't reliable, since the edges were corrected after the charge had settled, and the k-mesh misses the band's extremum. It means that there is little or no barrier, and that the other is about the gap."]}, "run_times": ["structure search with the learned potential PET-MAD and D3 (132 atoms): 179 s on 16 vCPUs (AMD EPYC).", "r²SCAN+rVV10 potentials and edges of a bulk crystal in our DFT code (4 atoms): 6 s on 16 vCPUs (AMD EPYC).", "HSE06 band edges of a bulk crystal in our DFT code (4 atoms): 26 s on 16 vCPUs (Intel Xeon).", "r²SCAN+rVV10 relaxation of a slab in our DFT code, 5 runs (48 to 132 atoms): 26 to 275 s each on 16 vCPUs (AMD EPYC).", "r²SCAN+rVV10 single point of a slab in our DFT code, 5 runs (48 to 132 atoms): 44 to 286 s each on 16 vCPUs (AMD EPYC, Intel Xeon)."]}